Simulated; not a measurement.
{"reaction": "Pt(CH3)2(cod) + CH3CH2OH → Pt(CH3CH2O)(CH3)(cod) + CH4", "what": "Protolysis in the gas: the CH3CH2O of CH3CH2OH takes the place of CH3 on Pt, and that leaves with its H.", "abbreviations": {"cod": "1,5-cyclooctadiene, C8H12"}, "about": "One reaction of two uncharged molecules in the gas. The first is a precursor for atomic layer or chemical vapour deposition, a fragment of one or the product of its earlier exchanges, and the other a co-reactant, etchant, by-product or radical that it may meet. Such reactions run where doses overlap, and are only analogues of those on a surface. The reaction was listed by rule, so the same pair may react faster in another way, and its molecules may never have been made. Each is taken as a monomer, though some, such as BH3 and many of Al's, dimerise. Formulas show which atoms are joined, and no multiple bonds.", "method": {"program": "PySCF 2.15.1, in Gaussian basis sets with density fitting. Elements beyond Kr have scalar-relativistic core potentials, and lighter ones no relativity.", "search": "The learned potential OrbMol-v2 searched each molecule's shapes, conformers and spins. It sought the path from random guesses with the bonds half made, and by drawing the free molecules together, and followed each saddle down on both sides. Isomers of one complex are taken to interconvert freely.", "structures": "The lowest few forms of each molecule and the lowest path's saddles were relaxed in ωB97X-D3(BJ), in def2-TZVP with def2-SVP on C and H. So were that path's intermediates, and the reactants' complex and the deepest one where the potential binds them by over 34 kJ/mol, in one whole spin. That functional also gave the harmonic vibrations (by finite differences), the dipoles, the Mayer bond orders and the Hirshfeld charges, whose free atoms are spherical, spin-restricted Hartree–Fock ones.", "energies": "Single points on those structures in def2-TZVPD, with no counterpoise correction. ωB97M-V is the main method, and each molecule has the spin that is lowest in it. Open shells are unrestricted, and so is a singlet saddle, pair's complex or molecule with a partly filled d shell, where ωB97X-D3(BJ) finds that lower. Those states were tested for stability only in that functional, from which the others start. The d⁰ molecules of Cr, Ru and Os were tested too, unless a doubt says otherwise, but are taken as open shells only where all four functionals prefer that by 8 kJ/mol or more, since exact exchange favours it. Other singlet molecules are restricted and untested. r²SCAN has no exact exchange, and usually puts barriers too low. Spin–orbit coupling is left out, but for the levels of free O, OH and halogen atoms, which are from separate first-order PBE0 runs in our DFT code.", "thermal_terms": "Ideal gases at 1 bar, of rigid rotors with unscaled harmonic vibrations, each in one conformer. The entropy of modes under about 100 cm⁻¹ is damped by Grimme's formula. All the methods share these terms.", "rates": "Transition-state theory from the free reactants over each saddle, with Eckart's tunnelling. That is in series with their meeting, as hard spheres 5 Å across, and with the products' parting, by detailed balance with such a meeting (or for a single product, with its falling apart at kT/h). They're forward rates, in the limit of high pressure, with any complex in a steady state. An error of 10 kJ/mol changes one eightfold at 300 °C. The shared entropies' error can be tenfold too, and isn't in the spread."}, "known_errors": ["Against measurements on small molecules, ωB97M-V missed three of our five marks. Its reaction enthalpies are off by 7 kJ/mol on average (8%) in 27 cases with no transition metal, which passed, and by 20 (24%) in 14 with one, which missed. Its 16 rates of abstraction are off threefold on average, which passed. Its 12 other rates are off twentyfold, and their changes between like cases by 106%, which missed. The worst are its only two of transition metals: Ti(NMe2)4 with NH3 is ten million times too slow, for no known reason, and Fe(CO)4 with H2, which changes spin, 20,000 times too fast. Its 20 activation energies are off by 7 kJ/mol (42%), which missed. In that order CCSD(T), which lacks that Ti case, is off by 6%, 16%, elevenfold, eightfold and 21%. Four more cases have no calculated rate. Nearly all the rates are of silanes and germanes, and none is of Mo, W, Ru, Rh or Ir, nor of an exchange between centres, a silylation, an addition to an oxo or a transfer of O.", "In 47 random cases with a rate, most of them small, a separate search from other random starts gave one over ten times higher in 1 (2%), by 300,000 times, and over ten times lower in 2.", "DFT refines only the potential's lowest saddle for a stage, unless that fails. "], "molecules": {"Pt(CH3)2(cod)": {"spin": "singlet", "reacting_bonds": ["Pt–C 2.06 Å, order 0.93"], "charges_e": ["Pt +0.36"], "dipole_D": 3.82, "symmetry_number": 2}, "CH3CH2OH": {"spin": "singlet", "reacting_bonds": ["H–O 0.96 Å, order 0.98"], "dipole_D": 1.66, "symmetry_number": 1}, "Pt(CH3CH2O)(CH3)(cod)": {"spin": "singlet", "reacting_bonds": ["Pt–O 1.97 Å, order 0.70"], "charges_e": ["Pt +0.44"], "dipole_D": 4.09, "symmetry_number": 1}, "CH4": {"spin": "singlet", "reacting_bonds": ["H–C 1.10 Å, order 1.00"], "dipole_D": 0.0, "symmetry_number": 12}}, "reaction_enthalpy_at_298_K_kJ_mol": {"ωB97M-V": -27.5, "PW6B95-D3(BJ)": -33.7, "PBE0-D3(BJ)": -27.7, "r²SCAN-D4": -41.8, "range": "14.3 kJ/mol, 44% of their mean size", "signs": "agree"}, "of_which_zero_point_kJ_mol": -1.8, "reaction_entropy_at_298_K_J_mol_K": -37.2, "ωB97M-V_reaction_free_energy_at_1_bar_kJ_mol": {"100 °C": -13.1, "200 °C": -8.6, "300 °C": -3.9, "400 °C": 0.9}, "paths": [{"whole_spin": "singlet", "tries": 232, "path": "The lowest found. A lower one may exist.", "stages": [{"saddle_between": "the reactants' complex and the products' complex, by descents on the potential, whose saddle is like this one", "imaginary_mode_cm-1": "1375i", "enthalpy_over_the_free_reactants_at_298_K_kJ_mol": {"ωB97M-V": 120.3, "PW6B95-D3(BJ)": 120.8, "PBE0-D3(BJ)": 112.7, "r²SCAN-D4": 102.1, "range": "18.7 kJ/mol, 16% of their mean size", "signs": "agree"}, "of_which_zero_point_kJ_mol": -6.4, "entropy_at_298_K_J_mol_K": -188.4, "parting": ["Pt–C 2.40 Å, order 0.48", "H–O 1.24 Å, order 0.40"], "forming": ["Pt–O 2.27 Å, order 0.30", "H–C 1.39 Å, order 0.49"], "charge_on_the_first_reactants_atoms_e": 0.18, "structure_Å": "Pt 0.00 0.00 0.00; C 1.08 -0.42 -2.10; H 2.03 -0.97 -2.22; H 0.93 0.23 -2.98; H 0.27 -1.17 -2.14; C -1.27 1.23 -1.03; H -1.02 1.24 -2.10; H -2.33 0.91 -0.93; H -1.19 2.25 -0.63; C -1.58 -1.10 0.74; H -2.46 -1.03 0.09; C -1.33 0.05 1.58; H -2.04 0.88 1.47; C -0.66 0.03 2.94; H -1.38 -0.27 3.72; H -0.36 1.06 3.16; C 0.58 -0.87 2.98; H 0.31 -1.90 3.24; H 1.26 -0.52 3.78; C 1.35 -0.87 1.67; H 2.20 -0.19 1.58; C 1.20 -1.83 0.69; H 1.99 -1.89 -0.07; C 0.19 -2.95 0.69; H 0.56 -3.79 1.30; H 0.13 -3.33 -0.34; C -1.22 -2.53 1.15; H -1.33 -2.64 2.24; H -1.95 -3.22 0.71; C 1.17 3.42 0.73; H 1.05 4.51 0.56; H 1.90 3.28 1.54; H 0.21 3.01 1.06; C 1.64 2.72 -0.54; H 0.92 2.90 -1.36; H 2.61 3.15 -0.86; O 1.81 1.34 -0.31; H 1.51 0.56 -1.22"}], "lowest_complexes_found": [{"what": "the reactants' complex", "enthalpy_over_the_free_reactants_at_298_K_kJ_mol": {"ωB97M-V": -28.6, "PW6B95-D3(BJ)": -27.0, "PBE0-D3(BJ)": -28.5, "r²SCAN-D4": -29.2, "range": "2.2 kJ/mol, 8% of their mean size", "signs": "agree"}, "entropy_at_298_K_J_mol_K": -154.1, "parting": ["Pt–C 2.06 Å, order 0.97", "H–O 0.97 Å, order 0.85"], "forming": ["Pt–O 3.36 Å, order 0.07", "H–C 2.81 Å, order 0.00"], "charge_on_the_first_reactants_atoms_e": 0.05}]}], "rates": {"°C": [100, 200, 300, 400], "log10_rate_constant_cm3_per_molecule_and_s": {"ωB97M-V": [-32.5, -29.1, -26.8, -25.1], "PW6B95-D3(BJ)": [-32.6, -29.2, -26.8, -25.2], "PBE0-D3(BJ)": [-31.4, -28.3, -26.1, -24.5], "r²SCAN-D4": [-30.0, -27.1, -25.1, -23.7], "range": [2.6, 2.1, 1.7, 1.5]}, "ωB97M-V_log10_chance_per_collision": [-23.0, -19.7, -17.4, -15.8], "ωB97M-V_limited_at_300_°C_by": "a saddle", "ωB97M-V_tunnelling_factor_at_the_highest_saddle": [4.6, 2.3, 1.7, 1.5]}, "run_times": ["search over shapes, conformers and spins, with the learned potential OrbMol-v2, 2 runs (29 to 33 atoms): 130 to 180 s each on 16 vCPUs (AMD EPYC, Intel Xeon).", "ωB97X-D3(BJ) relaxations and vibrations, and single points in four functionals, in PySCF (29 atoms): 2,460 s on 8 vCPUs (AMD EPYC).", "search over shapes, conformers and spins, with the learned potential OrbMol-v2, 2 runs (5 to 9 atoms): 9 to 20 s each on 4 vCPUs (Intel Xeon).", "ωB97X-D3(BJ) relaxations and vibrations, and single points in four functionals, in PySCF, 2 runs (5 to 9 atoms): 15 to 112 s each on 4 vCPUs (AMD EPYC, Intel Xeon).", "ωB97X-D3(BJ) relaxations and vibrations, and single points in four functionals, in PySCF (33 atoms): 5,029 s on 16 vCPUs (AMD EPYC).", "search for a reaction's path, with the learned potential OrbMol-v2, 2 runs (38 atoms): 1,516 to 2,620 s each on 16 vCPUs (AMD EPYC, Intel Xeon).", "ωB97X-D3(BJ) saddle search and vibrations, and single points in four functionals, in PySCF (38 atoms): 4,932 s on 16 vCPUs (AMD EPYC).", "ωB97X-D3(BJ) relaxation of a complex, its vibrations, and single points in four functionals, in PySCF (38 atoms): 5,709 s on 16 vCPUs (AMD EPYC)."]}